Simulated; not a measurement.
{"series": "Thermal ALD on hexagonal MoSi₂(10-11) with SiH4", "what_changes": "the metal's precursor", "about": "These values are gathered from the members' own records, and the series may have further members that aren't given here. A pair of members is compared in the methods that have both. The methods disagree on it if two put it in opposite orders, each by more than any stated margin, and it's otherwise too close to tell if one is within that margin. Signs are counted likewise. A percentage is null where the mean size is within the margin. Agreement between methods doesn't show that they're right.", "quantities": [{"quantity": "the lowest temperature at which the film grows, limited or not, in K", "methods_and_checks": ["Our own mean-field simulations of thermal ALD on one face of the film, every 25 °C from 50 to 650 °C, with rate constants from plane-wave DFT: rev-vdW-DF2's structures and vibrations, and each functional's single points. Doses are 10 Pa of the precursor for 2 s and 100 Pa of each co-reactant for 10 s. optB88-vdW is close kin to rev-vdW-DF2, and RPBE has no dispersion, which can give a molecule a false barrier to landing. The model has only the film's own surface and buries free carbon only where a quantity says so, so it can miss the decomposition that ends a real window. It assumes that by-products never return, so that an uphill cycle can run, that a dose of Si or B limits itself, and that just one layer of a compound film can react in a cycle, and mixes freely. It also assumes that H and a co-reactant's own species don't crowd the precursor's, though in DFT's layers they do. Many windows rest on that, so a note gives rev-vdW-DF2's value with shared crowding where it differs. Each cycle has its own list of steps, whose choice can change a carbon-bearing precursor's growth hundreds of times, and decide whether there is any. A full layer can jam, since a step's products need their whole size in it, which can give a false lack of growth. Growth can be very sensitive to those sizes: making one residue 7% smaller cut one cycle's a hundredfold, and giving fragments that differ only in H their own sizes, in place of one, moved some onsets by over 200 K, in several functionals alike. Growth counts as the film's where it's near its composition, the precursor doesn't go on depositing with its residues, and no one foreign solid stays favoured, with over one atom a nm² of its foreign elements on the face, through all the doses (in unlimited growth, the precursor's) of the last cycle, or of most of the last ones where they swing. One usually is after some dose, so a real film may be impure. Growth doesn't count as self-limited where a longer dose of the precursor, or of a co-reactant with Al or Zn, was found to raise the deposit steeply, to several layers. All four functionals put every checked deposition from a halide, a carbonyl or RuO4 too far uphill, by about half of its enthalpy's mean size, so a lack of growth, or etching, may be false even where they agree. This model missed our pass mark against published processes (70% of each outcome right, and temperatures within 50 K, better than guessing their median and 75% in order). So did an earlier version, whose cases guided its changes. It ran at its own doses, on flat faces, and is fitted to no case, but wasn't built blind to any. Growth counted, self-limited or not, at any temperature that the paper tried, unless one foreign solid stayed favoured. The figures are rev-vdW-DF2's. Its new cases are too few for a pass. Of 6 processes that grew the metal, it grew it in 3, but all of those are just old cases with one more dose. In 6 that grew an oxide or a nitride, it grew no metal, but nothing else either. For 7 precursors, its temperatures of decomposition were a mean 219 K from the published ones (42% of the absolute temperature; +162 K with its sign), or 120 K (23%; +40 K) if their carbon can become graphite, against 85 K for guessing their median. Many of the published ones are only upper bounds, and one is disputed. On the old cases, which are no test of the changes, it grew the metal in 19 of the 24 that did (RPBE in 4, and rev-vdW-DF2 in 2 if every adsorbate crowds every other), and wrongly in 3 of the 11 that didn't. It was off by 78 K (16%; +58 K) in 18 lowest reported temperatures of growth, against 47 K for guessing, and by 267 K (50%; +255 K) in 8 of decomposition, or 126 K (24%; +37 K) with graphite, against 86 K. Temperatures outside 50 to 650 °C count as those ends, and without graphite 9 of the 15 precursors didn't decompose below 650 °C. Most of the processes that grew the metal burn the ligands of Ru, Rh or Ir, and none confirms the model's growth from a chloride, or of a silicide or an aluminide. The model also missed our pass mark on published processes for Co, Cu, Ni, Pt, W and four nitrides, with no silicide or aluminide among them. They were listed beforehand, but the model was then changed after runs on closely related cycles, and a few weren't calculated. In rev-vdW-DF2 it grew the metal in 13 of 15 that did (7 if every adsorbate crowds every other, and 4 in RPBE), though two of those were only a Cu precursor's own decomposition. The count stayed at 13 until more of nitrogen's steps were added, which made it 14, but that came after these results had been seen, so the gain is no test. It grew the metal in just 2 of 12 more that had been set aside as poorer tests. It grew a conducting nitride in 2 of 10 that did, and only from 450 °C. Of 28 that gave an oxide, another nitride or nothing, it wrongly grew the conductor in 11 (4 with that crowding), and nothing in 14. With O₂ or O₃ as the only co-reactant, all 12 processes of Co, Cu, Ni and W really gave oxides, but it gave the metal in 7. It was off by a mean 122 K (23% of the absolute temperature; +89 K with its sign) in 11 lowest reported temperatures of growth, most of all on the nitrides, against 79 K for guessing their median. In 11 temperatures of decomposition, many only bounds and none on Cu or Ni, it was off by 264 K (51%; +264 K), or 135 K (26%; +84 K) with graphite, against 66 K. Those figures count as 650 °C the 2 that didn't grow below that, and the 7 that didn't decompose (1 with graphite)."], "members": [{"member": "Mo((CH3)3CN)2(N(CH3)2)2", "note": "None up to 923 K in rev-vdW-DF2, r²SCAN+rVV10, optB88-vdW and RPBE. How much of it would form wasn't calculated. Any metal from the precursor by itself grows at this compound face's rates, though it would soon cover the face, so such growth may be false. The precursor's carbon has no sink in the model's main runs, so any that stays shuts the face, and limits the growth by assumption. A lack of deposition by the precursor alone, or a window's upper end, is therefore no sign that it's stable. In the other limit, if its carbon can also become graphite with no barrier, which may be too easy, the precursor alone first goes on depositing at 550 °C in rev-vdW-DF2. Only bare C atoms and chains become graphite, so any other fragments can jam the face, and delay that by over 100 K. At 125 °C in rev-vdW-DF2 the cycles don't settle, but swing, and their mean is given. Such swings need the model's uniform layer, and may not be real. Near or below the simulated amounts of N*, DFT's layers rebuild the face or react, so their saturation is unsure, and a real face may go on reacting."}, {"member": "Mo(C6H6)2", "note": "None up to 923 K in rev-vdW-DF2, r²SCAN+rVV10, optB88-vdW and RPBE. How much of it would form wasn't calculated. The precursor's carbon has no sink in the model's main runs, so any that stays shuts the face, and limits the growth by assumption. A lack of deposition by the precursor alone, or a window's upper end, is therefore no sign that it's stable. In the other limit, if its carbon can also become graphite with no barrier, which may be too easy, the precursor alone first goes on depositing at 525 °C in rev-vdW-DF2. Only bare C atoms and chains become graphite, so any other fragments can jam the face, and delay that by over 100 K. "}, {"member": "Mo(CO)6", "note": "None up to 923 K in rev-vdW-DF2, r²SCAN+rVV10, optB88-vdW and RPBE. The precursor's carbon has no sink in the model's main runs, so any that stays shuts the face, and limits the growth by assumption. A lack of deposition by the precursor alone, or a window's upper end, is therefore no sign that it's stable. In the other limit, if its carbon can also become graphite with no barrier, which may be too easy, the precursor alone still stops up to 650 °C in rev-vdW-DF2. Other residues, or fragments that don't reach bare C, can still shut the face, so that is no sign of stability either."}, {"member": "Mo(N(CH3)2)4", "note": "None up to 923 K in rev-vdW-DF2, r²SCAN+rVV10, optB88-vdW and RPBE. Any metal from the precursor by itself grows at this compound face's rates, though it would soon cover the face, so such growth may be false. The precursor's carbon has no sink in the model's main runs, so any that stays shuts the face, and limits the growth by assumption. A lack of deposition by the precursor alone, or a window's upper end, is therefore no sign that it's stable. In the other limit, if its carbon can also become graphite with no barrier, which may be too easy, the precursor alone first goes on depositing at 50 °C in rev-vdW-DF2. Only bare C atoms and chains become graphite, so any other fragments can jam the face, and delay that by over 100 K. In rev-vdW-DF2 at 50 °C a dose converts or removes nearly all of the main solid in the one layer within reach, so with a deeper reach it might go on. Near or below the simulated amounts of N*, DFT's layers rebuild the face or react, so their saturation is unsure, and a real face may go on reacting."}, {"member": "Mo(PF3)6", "note": "None up to 923 K in rev-vdW-DF2, r²SCAN+rVV10, optB88-vdW and RPBE."}, {"member": "MoBr4", "note": "With shared crowding, 573 K. At 300 °C rev-vdW-DF2 favours solid MoBr2 after MoBr4, by 0.12 eV an atom. The model keeps such atoms on top, for another dose to remove, so a real film may be less pure, or that solid. Any metal from the precursor by itself grows at this compound face's rates, though it would soon cover the face, so such growth may be false. MoBr3 leaves as fast as its vapour pressure in the model allows at 400 °C in r²SCAN+rVV10. That rate is an upper bound, and the pressure can be several powers of ten off, so any etching, onset or end of growth there is unsure. At 75 °C in optB88-vdW, where no growth is given, Mo starts to deposit within 200 more cycles, though perhaps not as the pure film. A functional was run so long at one temperature at most, so growth may start late at others too. Such swings need the model's uniform layer, and may not be real. In rev-vdW-DF2 at 100 to 400 °C a dose converts or removes nearly all of the main solid in the one layer within reach, so with a deeper reach it might go on. Near or below the simulated amounts of Br*, DFT's layers rebuild the face or react, so their saturation is unsure, and a real face may go on reacting.", "RPBE": 648.0}, {"member": "MoCl4", "note": "With shared crowding, 573 K. At 300 °C rev-vdW-DF2 favours solid MoCl2 after MoCl4, by 0.08 eV an atom. The model keeps such atoms on top, for another dose to remove, so a real film may be less pure, or that solid. Near or below the simulated amounts of Cl*, DFT's layers rebuild the face or react, so their saturation is unsure, and a real face may go on reacting.", "RPBE": 648.0}, {"member": "MoCl5", "note": "None up to 923 K in rev-vdW-DF2, r²SCAN+rVV10, optB88-vdW and RPBE. MoCl4 leaves as fast as its vapour pressure in the model allows at 50 °C in optB88-vdW. That rate is an upper bound, and the pressure can be several powers of ten off, so any etching, onset or end of growth there is unsure. In rev-vdW-DF2 at 100 to 400 °C a dose converts or removes nearly all of the main solid in the one layer within reach, so with a deeper reach it might go on. Near or below the simulated amounts of Cl*, DFT's layers rebuild the face or react, so their saturation is unsure, and a real face may go on reacting."}, {"member": "MoF5", "note": "That rate is an upper bound, and the pressure can be several powers of ten off, so any etching, onset or end of growth there is unsure. In rev-vdW-DF2 at 125 to 400 °C a dose converts or removes nearly all of the main solid in the one layer within reach, so with a deeper reach it might go on. Near or below the simulated amounts of F*, DFT's layers rebuild the face or react, so their saturation is unsure, and a real face may go on reacting.", "RPBE": 673.0}, {"member": "MoF6", "note": "With shared crowding, 573 K. That rate is an upper bound, and the pressure can be several powers of ten off, so any etching, onset or end of growth there is unsure. In rev-vdW-DF2 at 100 to 400 °C a dose converts or removes nearly all of the main solid in the one layer within reach, so with a deeper reach it might go on. Near or below the simulated amounts of F*, DFT's layers rebuild the face or react, so their saturation is unsure, and a real face may go on reacting.", "RPBE": 648.0}, {"member": "MoH2Cp2", "note": "None up to 923 K in rev-vdW-DF2, r²SCAN+rVV10, optB88-vdW and RPBE. How much of it would form wasn't calculated. Any metal from the precursor by itself grows at this compound face's rates, though it would soon cover the face, so such growth may be false. The precursor's carbon has no sink in the model's main runs, so any that stays shuts the face, and limits the growth by assumption. A lack of deposition by the precursor alone, or a window's upper end, is therefore no sign that it's stable. In the other limit, if its carbon can also become graphite with no barrier, which may be too easy, the precursor alone first goes on depositing at 450 °C in rev-vdW-DF2. Only bare C atoms and chains become graphite, so any other fragments can jam the face, and delay that by over 100 K. Near or below the simulated amounts of Mo(Cp)*, DFT's layers rebuild the face or react, so their saturation is unsure, and a real face may go on reacting."}, {"member": "MoI4", "note": "None up to 923 K in RPBE. With shared crowding, none. At 175 °C rev-vdW-DF2 favours solid MoI2 after MoI4, by 0.13 eV an atom. The model keeps such atoms on top, for another dose to remove, so a real film may be less pure, or that solid. Any metal from the precursor by itself grows at this compound face's rates, though it would soon cover the face, so such growth may be false. MoI3 leaves as fast as its vapour pressure in the model allows at 425 °C in r²SCAN+rVV10. That rate is an upper bound, and the pressure can be several powers of ten off, so any etching, onset or end of growth there is unsure. In rev-vdW-DF2 MoI4's dose is over 10,000 times its vapour pressure at 50 to 75 °C, so it would probably just condense there. The model doesn't let it, so any growth there may be false. Whether the film grows up to 400 °C in rev-vdW-DF2 is reversed if a metal atom can join or leave the film with one halogen, as at a kink. Near or below the simulated amounts of I*, DFT's layers rebuild the face or react, so their saturation is unsure, and a real face may go on reacting."}, {"member": "MoO2Br2", "note": "None up to 923 K in rev-vdW-DF2, r²SCAN+rVV10 and optB88-vdW. How much of it would form wasn't calculated. MoOBr3 or SiO leaves as fast as its vapour pressure in the model allows at 550 to 650 °C in rev-vdW-DF2; 75 and 550 to 650 °C in optB88-vdW; 425 to 525 °C in RPBE. That rate is an upper bound, and the pressure can be several powers of ten off, so any etching, onset or end of growth there is unsure. Near or below the simulated amounts of O*, DFT's layers rebuild the face or react, so their saturation is unsure, and a real face may go on reacting."}, {"member": "MoO2Cl2", "note": "None up to 923 K in rev-vdW-DF2, r²SCAN+rVV10 and optB88-vdW. How much of it would form wasn't calculated. SiO leaves as fast as its vapour pressure in the model allows at 550 to 650 °C in rev-vdW-DF2; 550 to 650 °C in optB88-vdW; 425 to 525 °C in RPBE. That rate is an upper bound, and the pressure can be several powers of ten off, so any etching, onset or end of growth there is unsure. Near or below the simulated amounts of O*, DFT's layers rebuild the face or react, so their saturation is unsure, and a real face may go on reacting."}, {"member": "MoOCl4", "note": "None up to 923 K in RPBE. With shared crowding, none. At 400 °C rev-vdW-DF2 favours solid SiO2 after SiH4, by 0.78 eV an atom. The model keeps such atoms on top, for another dose to remove, so a real film may be less pure, or that solid. SiO leaves as fast as its vapour pressure in the model allows at 550 to 650 °C in rev-vdW-DF2; 550 to 650 °C in optB88-vdW; 425 to 450 °C in RPBE. That rate is an upper bound, and the pressure can be several powers of ten off, so any etching, onset or end of growth there is unsure. Whether the film grows up to 400 °C in rev-vdW-DF2 is reversed if a metal atom can join or leave the film with one halogen, as at a kink. In rev-vdW-DF2 at 100 to 400 °C a dose converts or removes nearly all of the main solid in the one layer within reach, so with a deeper reach it might go on. Near or below the simulated amounts of Cl* and O*, DFT's layers rebuild the face or react, so their saturation is unsure, and a real face may go on reacting.", "rev-vdW-DF2": 673.0, "optB88-vdW": 648.0}]}, {"quantity": "the lowest temperature at which the precursor by itself goes on depositing its metal, or a carbide, nitride, oxide or phosphide of it, in K", "methods_and_checks": ["Our own mean-field simulations of thermal ALD on one face of the film, every 25 °C from 50 to 650 °C, with rate constants from plane-wave DFT: rev-vdW-DF2's structures and vibrations, and each functional's single points. Doses are 10 Pa of the precursor for 2 s and 100 Pa of each co-reactant for 10 s. optB88-vdW is close kin to rev-vdW-DF2, and RPBE has no dispersion, which can give a molecule a false barrier to landing. The model has only the film's own surface and buries free carbon only where a quantity says so, so it can miss the decomposition that ends a real window. It assumes that by-products never return, so that an uphill cycle can run, that a dose of Si or B limits itself, and that just one layer of a compound film can react in a cycle, and mixes freely. It also assumes that H and a co-reactant's own species don't crowd the precursor's, though in DFT's layers they do. Many windows rest on that, so a note gives rev-vdW-DF2's value with shared crowding where it differs. Each cycle has its own list of steps, whose choice can change a carbon-bearing precursor's growth hundreds of times, and decide whether there is any. A full layer can jam, since a step's products need their whole size in it, which can give a false lack of growth. Growth can be very sensitive to those sizes: making one residue 7% smaller cut one cycle's a hundredfold, and giving fragments that differ only in H their own sizes, in place of one, moved some onsets by over 200 K, in several functionals alike. Growth counts as the film's where it's near its composition, the precursor doesn't go on depositing with its residues, and no one foreign solid stays favoured, with over one atom a nm² of its foreign elements on the face, through all the doses (in unlimited growth, the precursor's) of the last cycle, or of most of the last ones where they swing. One usually is after some dose, so a real film may be impure. Growth doesn't count as self-limited where a longer dose of the precursor, or of a co-reactant with Al or Zn, was found to raise the deposit steeply, to several layers. All four functionals put every checked deposition from a halide, a carbonyl or RuO4 too far uphill, by about half of its enthalpy's mean size, so a lack of growth, or etching, may be false even where they agree. This model missed our pass mark against published processes (70% of each outcome right, and temperatures within 50 K, better than guessing their median and 75% in order). So did an earlier version, whose cases guided its changes. It ran at its own doses, on flat faces, and is fitted to no case, but wasn't built blind to any. Growth counted, self-limited or not, at any temperature that the paper tried, unless one foreign solid stayed favoured. The figures are rev-vdW-DF2's. Its new cases are too few for a pass. Of 6 processes that grew the metal, it grew it in 3, but all of those are just old cases with one more dose. In 6 that grew an oxide or a nitride, it grew no metal, but nothing else either. For 7 precursors, its temperatures of decomposition were a mean 219 K from the published ones (42% of the absolute temperature; +162 K with its sign), or 120 K (23%; +40 K) if their carbon can become graphite, against 85 K for guessing their median. Many of the published ones are only upper bounds, and one is disputed. On the old cases, which are no test of the changes, it grew the metal in 19 of the 24 that did (RPBE in 4, and rev-vdW-DF2 in 2 if every adsorbate crowds every other), and wrongly in 3 of the 11 that didn't. It was off by 78 K (16%; +58 K) in 18 lowest reported temperatures of growth, against 47 K for guessing, and by 267 K (50%; +255 K) in 8 of decomposition, or 126 K (24%; +37 K) with graphite, against 86 K. Temperatures outside 50 to 650 °C count as those ends, and without graphite 9 of the 15 precursors didn't decompose below 650 °C. Most of the processes that grew the metal burn the ligands of Ru, Rh or Ir, and none confirms the model's growth from a chloride, or of a silicide or an aluminide. The model also missed our pass mark on published processes for Co, Cu, Ni, Pt, W and four nitrides, with no silicide or aluminide among them. They were listed beforehand, but the model was then changed after runs on closely related cycles, and a few weren't calculated. In rev-vdW-DF2 it grew the metal in 13 of 15 that did (7 if every adsorbate crowds every other, and 4 in RPBE), though two of those were only a Cu precursor's own decomposition. The count stayed at 13 until more of nitrogen's steps were added, which made it 14, but that came after these results had been seen, so the gain is no test. It grew the metal in just 2 of 12 more that had been set aside as poorer tests. It grew a conducting nitride in 2 of 10 that did, and only from 450 °C. Of 28 that gave an oxide, another nitride or nothing, it wrongly grew the conductor in 11 (4 with that crowding), and nothing in 14. With O₂ or O₃ as the only co-reactant, all 12 processes of Co, Cu, Ni and W really gave oxides, but it gave the metal in 7. It was off by a mean 122 K (23% of the absolute temperature; +89 K with its sign) in 11 lowest reported temperatures of growth, most of all on the nitrides, against 79 K for guessing their median. In 11 temperatures of decomposition, many only bounds and none on Cu or Ni, it was off by 264 K (51%; +264 K), or 135 K (26%; +84 K) with graphite, against 66 K. Those figures count as 650 °C the 2 that didn't grow below that, and the 7 that didn't decompose (1 with graphite)."], "members": [{"member": "Mo((CH3)3CN)2(N(CH3)2)2", "note": "No temperature can be given in RPBE. Any metal from the precursor by itself grows at this compound face's rates, though it would soon cover the face, so such growth may be false. The precursor's carbon has no sink in the model's main runs, so any that stays shuts the face, and limits the growth by assumption. A lack of deposition by the precursor alone, or a window's upper end, is therefore no sign that it's stable. In the other limit, if its carbon can also become graphite with no barrier, which may be too easy, the precursor alone first goes on depositing at 550 °C in rev-vdW-DF2. Only bare C atoms and chains become graphite, so any other fragments can jam the face, and delay that by over 100 K. Near or below the simulated amounts of N*, DFT's layers rebuild the face or react, so their saturation is unsure, and a real face may go on reacting.", "r²SCAN+rVV10": 923.0}, {"member": "Mo(C6H6)2", "note": "No temperature can be given in rev-vdW-DF2, r²SCAN+rVV10, optB88-vdW and RPBE. The precursor's carbon has no sink in the model's main runs, so any that stays shuts the face, and limits the growth by assumption. A lack of deposition by the precursor alone, or a window's upper end, is therefore no sign that it's stable. In the other limit, if its carbon can also become graphite with no barrier, which may be too easy, the precursor alone first goes on depositing at 525 °C in rev-vdW-DF2. Only bare C atoms and chains become graphite, so any other fragments can jam the face, and delay that by over 100 K."}, {"member": "Mo(CO)6", "note": "No temperature can be given in rev-vdW-DF2, r²SCAN+rVV10, optB88-vdW and RPBE. The precursor's carbon has no sink in the model's main runs, so any that stays shuts the face, and limits the growth by assumption. A lack of deposition by the precursor alone, or a window's upper end, is therefore no sign that it's stable. In the other limit, if its carbon can also become graphite with no barrier, which may be too easy, the precursor alone still stops up to 650 °C in rev-vdW-DF2. Other residues, or fragments that don't reach bare C, can still shut the face, so that is no sign of stability either."}, {"member": "Mo(N(CH3)2)4", "note": "No temperature can be given in RPBE. Perhaps lower in rev-vdW-DF2 and optB88-vdW. Any metal from the precursor by itself grows at this compound face's rates, though it would soon cover the face, so such growth may be false. The precursor's carbon has no sink in the model's main runs, so any that stays shuts the face, and limits the growth by assumption. A lack of deposition by the precursor alone, or a window's upper end, is therefore no sign that it's stable. In the other limit, if its carbon can also become graphite with no barrier, which may be too easy, the precursor alone first goes on depositing at 50 °C in rev-vdW-DF2. Only bare C atoms and chains become graphite, so any other fragments can jam the face, and delay that by over 100 K. Near or below the simulated amounts of N*, DFT's layers rebuild the face or react, so their saturation is unsure, and a real face may go on reacting.", "rev-vdW-DF2": 323.0, "r²SCAN+rVV10": 348.0, "optB88-vdW": 323.0}, {"member": "Mo(PF3)6", "note": "None up to 923 K in rev-vdW-DF2, r²SCAN+rVV10, optB88-vdW and RPBE."}, {"member": "MoBr4", "note": "None up to 923 K in r²SCAN+rVV10 and RPBE. Any metal from the precursor by itself grows at this compound face's rates, though it would soon cover the face, so such growth may be false. MoBr3 leaves as fast as its vapour pressure in the model allows at 400 °C in r²SCAN+rVV10. That rate is an upper bound, and the pressure can be several powers of ten off, so any etching, onset or end of growth there is unsure. Near or below the simulated amounts of Br*, DFT's layers rebuild the face or react, so their saturation is unsure, and a real face may go on reacting.", "rev-vdW-DF2": 648.0}, {"member": "MoCl4", "note": "None up to 923 K in rev-vdW-DF2, r²SCAN+rVV10, optB88-vdW and RPBE. Near or below the simulated amounts of Cl*, DFT's layers rebuild the face or react, so their saturation is unsure, and a real face may go on reacting."}, {"member": "MoCl5", "note": "None up to 923 K in rev-vdW-DF2, r²SCAN+rVV10, optB88-vdW and RPBE. Near or below the simulated amounts of Cl*, DFT's layers rebuild the face or react, so their saturation is unsure, and a real face may go on reacting."}, {"member": "MoF5", "note": "None up to 923 K in rev-vdW-DF2, r²SCAN+rVV10, optB88-vdW and RPBE. That rate is an upper bound, and the pressure can be several powers of ten off, so any etching, onset or end of growth there is unsure. Near or below the simulated amounts of F*, DFT's layers rebuild the face or react, so their saturation is unsure, and a real face may go on reacting."}, {"member": "MoF6", "note": "None up to 923 K in rev-vdW-DF2, r²SCAN+rVV10, optB88-vdW and RPBE. Near or below the simulated amounts of F*, DFT's layers rebuild the face or react, so their saturation is unsure, and a real face may go on reacting."}, {"member": "MoH2Cp2", "note": "No temperature can be given in r²SCAN+rVV10 and RPBE. With shared crowding, 748 K. Any metal from the precursor by itself grows at this compound face's rates, though it would soon cover the face, so such growth may be false. The precursor's carbon has no sink in the model's main runs, so any that stays shuts the face, and limits the growth by assumption. A lack of deposition by the precursor alone, or a window's upper end, is therefore no sign that it's stable. In the other limit, if its carbon can also become graphite with no barrier, which may be too easy, the precursor alone first goes on depositing at 450 °C in rev-vdW-DF2. Only bare C atoms and chains become graphite, so any other fragments can jam the face, and delay that by over 100 K. Near or below the simulated amounts of Mo(Cp)*, DFT's layers rebuild the face or react, so their saturation is unsure, and a real face may go on reacting."}, {"member": "MoI4", "note": "Any metal from the precursor by itself grows at this compound face's rates, though it would soon cover the face, so such growth may be false. MoI3 leaves as fast as its vapour pressure in the model allows at 425 °C in r²SCAN+rVV10. That rate is an upper bound, and the pressure can be several powers of ten off, so any etching, onset or end of growth there is unsure. In rev-vdW-DF2 MoI4's dose is over 10,000 times its vapour pressure at 50 to 75 °C, so it would probably just condense there. The model doesn't let it, so any growth there may be false. Near or below the simulated amounts of I*, DFT's layers rebuild the face or react, so their saturation is unsure, and a real face may go on reacting."}, {"member": "MoO2Br2", "note": "None up to 923 K in rev-vdW-DF2, r²SCAN+rVV10, optB88-vdW and RPBE. MoOBr3 or SiO leaves as fast as its vapour pressure in the model allows at 575 °C in rev-vdW-DF2; 75 °C in optB88-vdW. That rate is an upper bound, and the pressure can be several powers of ten off, so any etching, onset or end of growth there is unsure. Near or below the simulated amounts of O*, DFT's layers rebuild the face or react, so their saturation is unsure, and a real face may go on reacting."}, {"member": "MoO2Cl2", "note": "None up to 923 K in rev-vdW-DF2, r²SCAN+rVV10, optB88-vdW and RPBE. Near or below the simulated amounts of O*, DFT's layers rebuild the face or react, so their saturation is unsure, and a real face may go on reacting."}, {"member": "MoOCl4", "note": "None up to 923 K in rev-vdW-DF2, r²SCAN+rVV10, optB88-vdW and RPBE. Near or below the simulated amounts of Cl* and O*, DFT's layers rebuild the face or react, so their saturation is unsure, and a real face may go on reacting."}]}, {"quantity": "the lowest temperature at which one dose of the precursor by itself leaves a C atom a nm² in broken ligands, in K", "methods_and_checks": ["Our own mean-field simulations of thermal ALD on one face of the film, every 25 °C from 50 to 650 °C, with rate constants from plane-wave DFT: rev-vdW-DF2's structures and vibrations, and each functional's single points. Doses are 10 Pa of the precursor for 2 s and 100 Pa of each co-reactant for 10 s. optB88-vdW is close kin to rev-vdW-DF2, and RPBE has no dispersion, which can give a molecule a false barrier to landing. The model has only the film's own surface and buries free carbon only where a quantity says so, so it can miss the decomposition that ends a real window. It assumes that by-products never return, so that an uphill cycle can run, that a dose of Si or B limits itself, and that just one layer of a compound film can react in a cycle, and mixes freely. It also assumes that H and a co-reactant's own species don't crowd the precursor's, though in DFT's layers they do. Many windows rest on that, so a note gives rev-vdW-DF2's value with shared crowding where it differs. Each cycle has its own list of steps, whose choice can change a carbon-bearing precursor's growth hundreds of times, and decide whether there is any. A full layer can jam, since a step's products need their whole size in it, which can give a false lack of growth. Growth can be very sensitive to those sizes: making one residue 7% smaller cut one cycle's a hundredfold, and giving fragments that differ only in H their own sizes, in place of one, moved some onsets by over 200 K, in several functionals alike. Growth counts as the film's where it's near its composition, the precursor doesn't go on depositing with its residues, and no one foreign solid stays favoured, with over one atom a nm² of its foreign elements on the face, through all the doses (in unlimited growth, the precursor's) of the last cycle, or of most of the last ones where they swing. One usually is after some dose, so a real film may be impure. Growth doesn't count as self-limited where a longer dose of the precursor, or of a co-reactant with Al or Zn, was found to raise the deposit steeply, to several layers. All four functionals put every checked deposition from a halide, a carbonyl or RuO4 too far uphill, by about half of its enthalpy's mean size, so a lack of growth, or etching, may be false even where they agree. This model missed our pass mark against published processes (70% of each outcome right, and temperatures within 50 K, better than guessing their median and 75% in order). So did an earlier version, whose cases guided its changes. It ran at its own doses, on flat faces, and is fitted to no case, but wasn't built blind to any. Growth counted, self-limited or not, at any temperature that the paper tried, unless one foreign solid stayed favoured. The figures are rev-vdW-DF2's. Its new cases are too few for a pass. Of 6 processes that grew the metal, it grew it in 3, but all of those are just old cases with one more dose. In 6 that grew an oxide or a nitride, it grew no metal, but nothing else either. For 7 precursors, its temperatures of decomposition were a mean 219 K from the published ones (42% of the absolute temperature; +162 K with its sign), or 120 K (23%; +40 K) if their carbon can become graphite, against 85 K for guessing their median. Many of the published ones are only upper bounds, and one is disputed. On the old cases, which are no test of the changes, it grew the metal in 19 of the 24 that did (RPBE in 4, and rev-vdW-DF2 in 2 if every adsorbate crowds every other), and wrongly in 3 of the 11 that didn't. It was off by 78 K (16%; +58 K) in 18 lowest reported temperatures of growth, against 47 K for guessing, and by 267 K (50%; +255 K) in 8 of decomposition, or 126 K (24%; +37 K) with graphite, against 86 K. Temperatures outside 50 to 650 °C count as those ends, and without graphite 9 of the 15 precursors didn't decompose below 650 °C. Most of the processes that grew the metal burn the ligands of Ru, Rh or Ir, and none confirms the model's growth from a chloride, or of a silicide or an aluminide. The model also missed our pass mark on published processes for Co, Cu, Ni, Pt, W and four nitrides, with no silicide or aluminide among them. They were listed beforehand, but the model was then changed after runs on closely related cycles, and a few weren't calculated. In rev-vdW-DF2 it grew the metal in 13 of 15 that did (7 if every adsorbate crowds every other, and 4 in RPBE), though two of those were only a Cu precursor's own decomposition. The count stayed at 13 until more of nitrogen's steps were added, which made it 14, but that came after these results had been seen, so the gain is no test. It grew the metal in just 2 of 12 more that had been set aside as poorer tests. It grew a conducting nitride in 2 of 10 that did, and only from 450 °C. Of 28 that gave an oxide, another nitride or nothing, it wrongly grew the conductor in 11 (4 with that crowding), and nothing in 14. With O₂ or O₃ as the only co-reactant, all 12 processes of Co, Cu, Ni and W really gave oxides, but it gave the metal in 7. It was off by a mean 122 K (23% of the absolute temperature; +89 K with its sign) in 11 lowest reported temperatures of growth, most of all on the nitrides, against 79 K for guessing their median. In 11 temperatures of decomposition, many only bounds and none on Cu or Ni, it was off by 264 K (51%; +264 K), or 135 K (26%; +84 K) with graphite, against 66 K. Those figures count as 650 °C the 2 that didn't grow below that, and the 7 that didn't decompose (1 with graphite)."], "members": [{"member": "Mo((CH3)3CN)2(N(CH3)2)2", "note": "None up to 923 K in RPBE. Perhaps lower in rev-vdW-DF2, r²SCAN+rVV10 and optB88-vdW. Any metal from the precursor by itself grows at this compound face's rates, though it would soon cover the face, so such growth may be false. The precursor's carbon has no sink in the model's main runs, so any that stays shuts the face, and limits the growth by assumption. A lack of deposition by the precursor alone, or a window's upper end, is therefore no sign that it's stable. In the other limit, if its carbon can also become graphite with no barrier, which may be too easy, the precursor alone first goes on depositing at 550 °C in rev-vdW-DF2. Only bare C atoms and chains become graphite, so any other fragments can jam the face, and delay that by over 100 K. Near or below the simulated amounts of N*, DFT's layers rebuild the face or react, so their saturation is unsure, and a real face may go on reacting.", "rev-vdW-DF2": 323.0, "r²SCAN+rVV10": 323.0, "optB88-vdW": 323.0}, {"member": "Mo(C6H6)2", "note": "None up to 923 K in RPBE. The precursor's carbon has no sink in the model's main runs, so any that stays shuts the face, and limits the growth by assumption. A lack of deposition by the precursor alone, or a window's upper end, is therefore no sign that it's stable. In the other limit, if its carbon can also become graphite with no barrier, which may be too easy, the precursor alone first goes on depositing at 525 °C in rev-vdW-DF2. Only bare C atoms and chains become graphite, so any other fragments can jam the face, and delay that by over 100 K.", "optB88-vdW": 598.0}, {"member": "Mo(CO)6", "note": "None up to 923 K in rev-vdW-DF2, r²SCAN+rVV10, optB88-vdW and RPBE. The precursor's carbon has no sink in the model's main runs, so any that stays shuts the face, and limits the growth by assumption. A lack of deposition by the precursor alone, or a window's upper end, is therefore no sign that it's stable. In the other limit, if its carbon can also become graphite with no barrier, which may be too easy, the precursor alone still stops up to 650 °C in rev-vdW-DF2. Other residues, or fragments that don't reach bare C, can still shut the face, so that is no sign of stability either."}, {"member": "Mo(N(CH3)2)4", "note": "None up to 923 K in RPBE. Perhaps lower in rev-vdW-DF2, r²SCAN+rVV10 and optB88-vdW. With shared crowding, none. Any metal from the precursor by itself grows at this compound face's rates, though it would soon cover the face, so such growth may be false. The precursor's carbon has no sink in the model's main runs, so any that stays shuts the face, and limits the growth by assumption. A lack of deposition by the precursor alone, or a window's upper end, is therefore no sign that it's stable. In the other limit, if its carbon can also become graphite with no barrier, which may be too easy, the precursor alone first goes on depositing at 50 °C in rev-vdW-DF2. Only bare C atoms and chains become graphite, so any other fragments can jam the face, and delay that by over 100 K. Near or below the simulated amounts of N*, DFT's layers rebuild the face or react, so their saturation is unsure, and a real face may go on reacting.", "rev-vdW-DF2": 323.0, "r²SCAN+rVV10": 323.0, "optB88-vdW": 323.0}, {"member": "MoH2Cp2", "note": "None up to 923 K in RPBE. Perhaps lower in rev-vdW-DF2, r²SCAN+rVV10 and optB88-vdW. Any metal from the precursor by itself grows at this compound face's rates, though it would soon cover the face, so such growth may be false. The precursor's carbon has no sink in the model's main runs, so any that stays shuts the face, and limits the growth by assumption. A lack of deposition by the precursor alone, or a window's upper end, is therefore no sign that it's stable. In the other limit, if its carbon can also become graphite with no barrier, which may be too easy, the precursor alone first goes on depositing at 450 °C in rev-vdW-DF2. Only bare C atoms and chains become graphite, so any other fragments can jam the face, and delay that by over 100 K. Near or below the simulated amounts of Mo(Cp)*, DFT's layers rebuild the face or react, so their saturation is unsure, and a real face may go on reacting.", "rev-vdW-DF2": 323.0, "r²SCAN+rVV10": 323.0, "optB88-vdW": 323.0}]}, {"quantity": "the lowest temperature at which the precursor by itself goes on depositing if its carbon can also become graphite with no barrier, in K", "methods_and_checks": ["Our own mean-field simulations of thermal ALD on one face of the film, every 25 °C from 50 to 650 °C, with rate constants from plane-wave DFT: rev-vdW-DF2's structures and vibrations, and each functional's single points. Doses are 10 Pa of the precursor for 2 s and 100 Pa of each co-reactant for 10 s. optB88-vdW is close kin to rev-vdW-DF2, and RPBE has no dispersion, which can give a molecule a false barrier to landing. The model has only the film's own surface and buries free carbon only where a quantity says so, so it can miss the decomposition that ends a real window. It assumes that by-products never return, so that an uphill cycle can run, that a dose of Si or B limits itself, and that just one layer of a compound film can react in a cycle, and mixes freely. It also assumes that H and a co-reactant's own species don't crowd the precursor's, though in DFT's layers they do. Many windows rest on that, so a note gives rev-vdW-DF2's value with shared crowding where it differs. Each cycle has its own list of steps, whose choice can change a carbon-bearing precursor's growth hundreds of times, and decide whether there is any. A full layer can jam, since a step's products need their whole size in it, which can give a false lack of growth. Growth can be very sensitive to those sizes: making one residue 7% smaller cut one cycle's a hundredfold, and giving fragments that differ only in H their own sizes, in place of one, moved some onsets by over 200 K, in several functionals alike. Growth counts as the film's where it's near its composition, the precursor doesn't go on depositing with its residues, and no one foreign solid stays favoured, with over one atom a nm² of its foreign elements on the face, through all the doses (in unlimited growth, the precursor's) of the last cycle, or of most of the last ones where they swing. One usually is after some dose, so a real film may be impure. Growth doesn't count as self-limited where a longer dose of the precursor, or of a co-reactant with Al or Zn, was found to raise the deposit steeply, to several layers. All four functionals put every checked deposition from a halide, a carbonyl or RuO4 too far uphill, by about half of its enthalpy's mean size, so a lack of growth, or etching, may be false even where they agree. This model missed our pass mark against published processes (70% of each outcome right, and temperatures within 50 K, better than guessing their median and 75% in order). So did an earlier version, whose cases guided its changes. It ran at its own doses, on flat faces, and is fitted to no case, but wasn't built blind to any. Growth counted, self-limited or not, at any temperature that the paper tried, unless one foreign solid stayed favoured. The figures are rev-vdW-DF2's. Its new cases are too few for a pass. Of 6 processes that grew the metal, it grew it in 3, but all of those are just old cases with one more dose. In 6 that grew an oxide or a nitride, it grew no metal, but nothing else either. For 7 precursors, its temperatures of decomposition were a mean 219 K from the published ones (42% of the absolute temperature; +162 K with its sign), or 120 K (23%; +40 K) if their carbon can become graphite, against 85 K for guessing their median. Many of the published ones are only upper bounds, and one is disputed. On the old cases, which are no test of the changes, it grew the metal in 19 of the 24 that did (RPBE in 4, and rev-vdW-DF2 in 2 if every adsorbate crowds every other), and wrongly in 3 of the 11 that didn't. It was off by 78 K (16%; +58 K) in 18 lowest reported temperatures of growth, against 47 K for guessing, and by 267 K (50%; +255 K) in 8 of decomposition, or 126 K (24%; +37 K) with graphite, against 86 K. Temperatures outside 50 to 650 °C count as those ends, and without graphite 9 of the 15 precursors didn't decompose below 650 °C. Most of the processes that grew the metal burn the ligands of Ru, Rh or Ir, and none confirms the model's growth from a chloride, or of a silicide or an aluminide. The model also missed our pass mark on published processes for Co, Cu, Ni, Pt, W and four nitrides, with no silicide or aluminide among them. They were listed beforehand, but the model was then changed after runs on closely related cycles, and a few weren't calculated. In rev-vdW-DF2 it grew the metal in 13 of 15 that did (7 if every adsorbate crowds every other, and 4 in RPBE), though two of those were only a Cu precursor's own decomposition. The count stayed at 13 until more of nitrogen's steps were added, which made it 14, but that came after these results had been seen, so the gain is no test. It grew the metal in just 2 of 12 more that had been set aside as poorer tests. It grew a conducting nitride in 2 of 10 that did, and only from 450 °C. Of 28 that gave an oxide, another nitride or nothing, it wrongly grew the conductor in 11 (4 with that crowding), and nothing in 14. With O₂ or O₃ as the only co-reactant, all 12 processes of Co, Cu, Ni and W really gave oxides, but it gave the metal in 7. It was off by a mean 122 K (23% of the absolute temperature; +89 K with its sign) in 11 lowest reported temperatures of growth, most of all on the nitrides, against 79 K for guessing their median. In 11 temperatures of decomposition, many only bounds and none on Cu or Ni, it was off by 264 K (51%; +264 K), or 135 K (26%; +84 K) with graphite, against 66 K. Those figures count as 650 °C the 2 that didn't grow below that, and the 7 that didn't decompose (1 with graphite)."], "members": [{"member": "Mo((CH3)3CN)2(N(CH3)2)2", "note": "No temperature can be given in RPBE. Any metal from the precursor by itself grows at this compound face's rates, though it would soon cover the face, so such growth may be false. The precursor's carbon has no sink in the model's main runs, so any that stays shuts the face, and limits the growth by assumption. A lack of deposition by the precursor alone, or a window's upper end, is therefore no sign that it's stable. In the other limit, if its carbon can also become graphite with no barrier, which may be too easy, the precursor alone first goes on depositing at 550 °C in rev-vdW-DF2. Only bare C atoms and chains become graphite, so any other fragments can jam the face, and delay that by over 100 K. Near or below the simulated amounts of N*, DFT's layers rebuild the face or react, so their saturation is unsure, and a real face may go on reacting.", "r²SCAN+rVV10": 923.0}, {"member": "Mo(C6H6)2", "note": "No temperature can be given in RPBE. The precursor's carbon has no sink in the model's main runs, so any that stays shuts the face, and limits the growth by assumption. A lack of deposition by the precursor alone, or a window's upper end, is therefore no sign that it's stable. In the other limit, if its carbon can also become graphite with no barrier, which may be too easy, the precursor alone first goes on depositing at 525 °C in rev-vdW-DF2. Only bare C atoms and chains become graphite, so any other fragments can jam the face, and delay that by over 100 K."}, {"member": "Mo(CO)6", "note": "No temperature can be given in rev-vdW-DF2, r²SCAN+rVV10, optB88-vdW and RPBE. The precursor's carbon has no sink in the model's main runs, so any that stays shuts the face, and limits the growth by assumption. A lack of deposition by the precursor alone, or a window's upper end, is therefore no sign that it's stable. In the other limit, if its carbon can also become graphite with no barrier, which may be too easy, the precursor alone still stops up to 650 °C in rev-vdW-DF2. Other residues, or fragments that don't reach bare C, can still shut the face, so that is no sign of stability either."}, {"member": "Mo(N(CH3)2)4", "note": "No temperature can be given in RPBE. Perhaps lower in rev-vdW-DF2 and optB88-vdW. Any metal from the precursor by itself grows at this compound face's rates, though it would soon cover the face, so such growth may be false. The precursor's carbon has no sink in the model's main runs, so any that stays shuts the face, and limits the growth by assumption. A lack of deposition by the precursor alone, or a window's upper end, is therefore no sign that it's stable. In the other limit, if its carbon can also become graphite with no barrier, which may be too easy, the precursor alone first goes on depositing at 50 °C in rev-vdW-DF2. Only bare C atoms and chains become graphite, so any other fragments can jam the face, and delay that by over 100 K. Near or below the simulated amounts of N*, DFT's layers rebuild the face or react, so their saturation is unsure, and a real face may go on reacting.", "rev-vdW-DF2": 323.0, "r²SCAN+rVV10": 348.0, "optB88-vdW": 323.0}, {"member": "MoH2Cp2", "note": "No temperature can be given in RPBE. Any metal from the precursor by itself grows at this compound face's rates, though it would soon cover the face, so such growth may be false. The precursor's carbon has no sink in the model's main runs, so any that stays shuts the face, and limits the growth by assumption. A lack of deposition by the precursor alone, or a window's upper end, is therefore no sign that it's stable. In the other limit, if its carbon can also become graphite with no barrier, which may be too easy, the precursor alone first goes on depositing at 450 °C in rev-vdW-DF2. Only bare C atoms and chains become graphite, so any other fragments can jam the face, and delay that by over 100 K. Near or below the simulated amounts of Mo(Cp)*, DFT's layers rebuild the face or react, so their saturation is unsure, and a real face may go on reacting."}]}, {"quantity": "the width of the film's window of self-limited growth up to 400 °C, in K (25 for each temperature in it)", "methods_and_checks": ["Our own mean-field simulations of thermal ALD on one face of the film, every 25 °C from 50 to 650 °C, with rate constants from plane-wave DFT: rev-vdW-DF2's structures and vibrations, and each functional's single points. Doses are 10 Pa of the precursor for 2 s and 100 Pa of each co-reactant for 10 s. optB88-vdW is close kin to rev-vdW-DF2, and RPBE has no dispersion, which can give a molecule a false barrier to landing. The model has only the film's own surface and buries free carbon only where a quantity says so, so it can miss the decomposition that ends a real window. It assumes that by-products never return, so that an uphill cycle can run, that a dose of Si or B limits itself, and that just one layer of a compound film can react in a cycle, and mixes freely. It also assumes that H and a co-reactant's own species don't crowd the precursor's, though in DFT's layers they do. Many windows rest on that, so a note gives rev-vdW-DF2's value with shared crowding where it differs. Each cycle has its own list of steps, whose choice can change a carbon-bearing precursor's growth hundreds of times, and decide whether there is any. A full layer can jam, since a step's products need their whole size in it, which can give a false lack of growth. Growth can be very sensitive to those sizes: making one residue 7% smaller cut one cycle's a hundredfold, and giving fragments that differ only in H their own sizes, in place of one, moved some onsets by over 200 K, in several functionals alike. Growth counts as the film's where it's near its composition, the precursor doesn't go on depositing with its residues, and no one foreign solid stays favoured, with over one atom a nm² of its foreign elements on the face, through all the doses (in unlimited growth, the precursor's) of the last cycle, or of most of the last ones where they swing. One usually is after some dose, so a real film may be impure. Growth doesn't count as self-limited where a longer dose of the precursor, or of a co-reactant with Al or Zn, was found to raise the deposit steeply, to several layers. All four functionals put every checked deposition from a halide, a carbonyl or RuO4 too far uphill, by about half of its enthalpy's mean size, so a lack of growth, or etching, may be false even where they agree. This model missed our pass mark against published processes (70% of each outcome right, and temperatures within 50 K, better than guessing their median and 75% in order). So did an earlier version, whose cases guided its changes. It ran at its own doses, on flat faces, and is fitted to no case, but wasn't built blind to any. Growth counted, self-limited or not, at any temperature that the paper tried, unless one foreign solid stayed favoured. The figures are rev-vdW-DF2's. Its new cases are too few for a pass. Of 6 processes that grew the metal, it grew it in 3, but all of those are just old cases with one more dose. In 6 that grew an oxide or a nitride, it grew no metal, but nothing else either. For 7 precursors, its temperatures of decomposition were a mean 219 K from the published ones (42% of the absolute temperature; +162 K with its sign), or 120 K (23%; +40 K) if their carbon can become graphite, against 85 K for guessing their median. Many of the published ones are only upper bounds, and one is disputed. On the old cases, which are no test of the changes, it grew the metal in 19 of the 24 that did (RPBE in 4, and rev-vdW-DF2 in 2 if every adsorbate crowds every other), and wrongly in 3 of the 11 that didn't. It was off by 78 K (16%; +58 K) in 18 lowest reported temperatures of growth, against 47 K for guessing, and by 267 K (50%; +255 K) in 8 of decomposition, or 126 K (24%; +37 K) with graphite, against 86 K. Temperatures outside 50 to 650 °C count as those ends, and without graphite 9 of the 15 precursors didn't decompose below 650 °C. Most of the processes that grew the metal burn the ligands of Ru, Rh or Ir, and none confirms the model's growth from a chloride, or of a silicide or an aluminide. The model also missed our pass mark on published processes for Co, Cu, Ni, Pt, W and four nitrides, with no silicide or aluminide among them. They were listed beforehand, but the model was then changed after runs on closely related cycles, and a few weren't calculated. In rev-vdW-DF2 it grew the metal in 13 of 15 that did (7 if every adsorbate crowds every other, and 4 in RPBE), though two of those were only a Cu precursor's own decomposition. The count stayed at 13 until more of nitrogen's steps were added, which made it 14, but that came after these results had been seen, so the gain is no test. It grew the metal in just 2 of 12 more that had been set aside as poorer tests. It grew a conducting nitride in 2 of 10 that did, and only from 450 °C. Of 28 that gave an oxide, another nitride or nothing, it wrongly grew the conductor in 11 (4 with that crowding), and nothing in 14. With O₂ or O₃ as the only co-reactant, all 12 processes of Co, Cu, Ni and W really gave oxides, but it gave the metal in 7. It was off by a mean 122 K (23% of the absolute temperature; +89 K with its sign) in 11 lowest reported temperatures of growth, most of all on the nitrides, against 79 K for guessing their median. In 11 temperatures of decomposition, many only bounds and none on Cu or Ni, it was off by 264 K (51%; +264 K), or 135 K (26%; +84 K) with graphite, against 66 K. Those figures count as 650 °C the 2 that didn't grow below that, and the 7 that didn't decompose (1 with graphite)."], "members": [{"member": "Mo((CH3)3CN)2(N(CH3)2)2", "note": "Any metal from the precursor by itself grows at this compound face's rates, though it would soon cover the face, so such growth may be false. The precursor's carbon has no sink in the model's main runs, so any that stays shuts the face, and limits the growth by assumption. A lack of deposition by the precursor alone, or a window's upper end, is therefore no sign that it's stable. In the other limit, if its carbon can also become graphite with no barrier, which may be too easy, the precursor alone first goes on depositing at 550 °C in rev-vdW-DF2. Only bare C atoms and chains become graphite, so any other fragments can jam the face, and delay that by over 100 K. At 125 °C in rev-vdW-DF2 the cycles don't settle, but swing, and their mean is given. Such swings need the model's uniform layer, and may not be real. Near or below the simulated amounts of N*, DFT's layers rebuild the face or react, so their saturation is unsure, and a real face may go on reacting.", "rev-vdW-DF2": 0.0, "r²SCAN+rVV10": 0.0, "optB88-vdW": 0.0, "RPBE": 0.0}, {"member": "Mo(C6H6)2", "note": "The precursor's carbon has no sink in the model's main runs, so any that stays shuts the face, and limits the growth by assumption. A lack of deposition by the precursor alone, or a window's upper end, is therefore no sign that it's stable. In the other limit, if its carbon can also become graphite with no barrier, which may be too easy, the precursor alone first goes on depositing at 525 °C in rev-vdW-DF2. Only bare C atoms and chains become graphite, so any other fragments can jam the face, and delay that by over 100 K. ", "rev-vdW-DF2": 0.0, "r²SCAN+rVV10": 0.0, "optB88-vdW": 0.0, "RPBE": 0.0}, {"member": "Mo(CO)6", "note": "The precursor's carbon has no sink in the model's main runs, so any that stays shuts the face, and limits the growth by assumption. A lack of deposition by the precursor alone, or a window's upper end, is therefore no sign that it's stable. In the other limit, if its carbon can also become graphite with no barrier, which may be too easy, the precursor alone still stops up to 650 °C in rev-vdW-DF2. Other residues, or fragments that don't reach bare C, can still shut the face, so that is no sign of stability either.", "rev-vdW-DF2": 0.0, "r²SCAN+rVV10": 0.0, "optB88-vdW": 0.0, "RPBE": 0.0}, {"member": "Mo(N(CH3)2)4", "note": "Any metal from the precursor by itself grows at this compound face's rates, though it would soon cover the face, so such growth may be false. The precursor's carbon has no sink in the model's main runs, so any that stays shuts the face, and limits the growth by assumption. A lack of deposition by the precursor alone, or a window's upper end, is therefore no sign that it's stable. In the other limit, if its carbon can also become graphite with no barrier, which may be too easy, the precursor alone first goes on depositing at 50 °C in rev-vdW-DF2. Only bare C atoms and chains become graphite, so any other fragments can jam the face, and delay that by over 100 K. In rev-vdW-DF2 at 50 °C a dose converts or removes nearly all of the main solid in the one layer within reach, so with a deeper reach it might go on. Near or below the simulated amounts of N*, DFT's layers rebuild the face or react, so their saturation is unsure, and a real face may go on reacting.", "rev-vdW-DF2": 0.0, "r²SCAN+rVV10": 0.0, "optB88-vdW": 0.0, "RPBE": 0.0}, {"member": "Mo(PF3)6", "rev-vdW-DF2": 0.0, "r²SCAN+rVV10": 0.0, "optB88-vdW": 0.0, "RPBE": 0.0}, {"member": "MoBr4", "note": "With shared crowding, 125 K. At 300 °C rev-vdW-DF2 favours solid MoBr2 after MoBr4, by 0.12 eV an atom. The model keeps such atoms on top, for another dose to remove, so a real film may be less pure, or that solid. Any metal from the precursor by itself grows at this compound face's rates, though it would soon cover the face, so such growth may be false. MoBr3 leaves as fast as its vapour pressure in the model allows at 400 °C in r²SCAN+rVV10. That rate is an upper bound, and the pressure can be several powers of ten off, so any etching, onset or end of growth there is unsure. At 75 °C in optB88-vdW, where no growth is given, Mo starts to deposit within 200 more cycles, though perhaps not as the pure film. A functional was run so long at one temperature at most, so growth may start late at others too. Such swings need the model's uniform layer, and may not be real. In rev-vdW-DF2 at 100 to 400 °C a dose converts or removes nearly all of the main solid in the one layer within reach, so with a deeper reach it might go on. Near or below the simulated amounts of Br*, DFT's layers rebuild the face or react, so their saturation is unsure, and a real face may go on reacting.", "RPBE": 50.0}, {"member": "MoCl4", "note": "With shared crowding, 125 K. At 300 °C rev-vdW-DF2 favours solid MoCl2 after MoCl4, by 0.08 eV an atom. The model keeps such atoms on top, for another dose to remove, so a real film may be less pure, or that solid. Near or below the simulated amounts of Cl*, DFT's layers rebuild the face or react, so their saturation is unsure, and a real face may go on reacting.", "RPBE": 50.0}, {"member": "MoCl5", "note": "MoCl4 leaves as fast as its vapour pressure in the model allows at 50 °C in optB88-vdW. That rate is an upper bound, and the pressure can be several powers of ten off, so any etching, onset or end of growth there is unsure. In rev-vdW-DF2 at 100 to 400 °C a dose converts or removes nearly all of the main solid in the one layer within reach, so with a deeper reach it might go on. Near or below the simulated amounts of Cl*, DFT's layers rebuild the face or react, so their saturation is unsure, and a real face may go on reacting.", "rev-vdW-DF2": 0.0, "r²SCAN+rVV10": 0.0, "optB88-vdW": 0.0, "RPBE": 0.0}, {"member": "MoF5", "note": "With shared crowding, 75 K. That rate is an upper bound, and the pressure can be several powers of ten off, so any etching, onset or end of growth there is unsure. In rev-vdW-DF2 at 125 to 400 °C a dose converts or removes nearly all of the main solid in the one layer within reach, so with a deeper reach it might go on. Near or below the simulated amounts of F*, DFT's layers rebuild the face or react, so their saturation is unsure, and a real face may go on reacting.", "rev-vdW-DF2": 275.0}, {"member": "MoF6", "note": "With shared crowding, 125 K. That rate is an upper bound, and the pressure can be several powers of ten off, so any etching, onset or end of growth there is unsure. In rev-vdW-DF2 at 100 to 400 °C a dose converts or removes nearly all of the main solid in the one layer within reach, so with a deeper reach it might go on. Near or below the simulated amounts of F*, DFT's layers rebuild the face or react, so their saturation is unsure, and a real face may go on reacting.", "rev-vdW-DF2": 275.0, "RPBE": 50.0}, {"member": "MoH2Cp2", "note": "Any metal from the precursor by itself grows at this compound face's rates, though it would soon cover the face, so such growth may be false. The precursor's carbon has no sink in the model's main runs, so any that stays shuts the face, and limits the growth by assumption. A lack of deposition by the precursor alone, or a window's upper end, is therefore no sign that it's stable. In the other limit, if its carbon can also become graphite with no barrier, which may be too easy, the precursor alone first goes on depositing at 450 °C in rev-vdW-DF2. Only bare C atoms and chains become graphite, so any other fragments can jam the face, and delay that by over 100 K. Near or below the simulated amounts of Mo(Cp)*, DFT's layers rebuild the face or react, so their saturation is unsure, and a real face may go on reacting.", "rev-vdW-DF2": 0.0, "r²SCAN+rVV10": 0.0, "optB88-vdW": 0.0, "RPBE": 0.0}, {"member": "MoI4", "note": "With shared crowding, 0 K. At 175 °C rev-vdW-DF2 favours solid MoI2 after MoI4, by 0.13 eV an atom. The model keeps such atoms on top, for another dose to remove, so a real film may be less pure, or that solid. Any metal from the precursor by itself grows at this compound face's rates, though it would soon cover the face, so such growth may be false. MoI3 leaves as fast as its vapour pressure in the model allows at 425 °C in r²SCAN+rVV10. That rate is an upper bound, and the pressure can be several powers of ten off, so any etching, onset or end of growth there is unsure. In rev-vdW-DF2 MoI4's dose is over 10,000 times its vapour pressure at 50 to 75 °C, so it would probably just condense there. The model doesn't let it, so any growth there may be false. Whether the film grows up to 400 °C in rev-vdW-DF2 is reversed if a metal atom can join or leave the film with one halogen, as at a kink. Near or below the simulated amounts of I*, DFT's layers rebuild the face or react, so their saturation is unsure, and a real face may go on reacting.", "r²SCAN+rVV10": 0.0, "RPBE": 0.0}, {"member": "MoO2Br2", "note": "MoOBr3 or SiO leaves as fast as its vapour pressure in the model allows at 550 to 650 °C in rev-vdW-DF2; 75 and 550 to 650 °C in optB88-vdW; 425 to 525 °C in RPBE. That rate is an upper bound, and the pressure can be several powers of ten off, so any etching, onset or end of growth there is unsure. Near or below the simulated amounts of O*, DFT's layers rebuild the face or react, so their saturation is unsure, and a real face may go on reacting.", "rev-vdW-DF2": 0.0, "r²SCAN+rVV10": 0.0, "optB88-vdW": 0.0, "RPBE": 0.0}, {"member": "MoO2Cl2", "note": "SiO leaves as fast as its vapour pressure in the model allows at 550 to 650 °C in rev-vdW-DF2; 550 to 650 °C in optB88-vdW; 425 to 525 °C in RPBE. That rate is an upper bound, and the pressure can be several powers of ten off, so any etching, onset or end of growth there is unsure. Near or below the simulated amounts of O*, DFT's layers rebuild the face or react, so their saturation is unsure, and a real face may go on reacting.", "rev-vdW-DF2": 0.0, "r²SCAN+rVV10": 0.0, "optB88-vdW": 0.0, "RPBE": 0.0}, {"member": "MoOCl4", "note": "With shared crowding, 0 K. At 400 °C rev-vdW-DF2 favours solid SiO2 after SiH4, by 0.78 eV an atom. The model keeps such atoms on top, for another dose to remove, so a real film may be less pure, or that solid. SiO leaves as fast as its vapour pressure in the model allows at 550 to 650 °C in rev-vdW-DF2; 550 to 650 °C in optB88-vdW; 425 to 450 °C in RPBE. That rate is an upper bound, and the pressure can be several powers of ten off, so any etching, onset or end of growth there is unsure. Whether the film grows up to 400 °C in rev-vdW-DF2 is reversed if a metal atom can join or leave the film with one halogen, as at a kink. In rev-vdW-DF2 at 100 to 400 °C a dose converts or removes nearly all of the main solid in the one layer within reach, so with a deeper reach it might go on. Near or below the simulated amounts of Cl* and O*, DFT's layers rebuild the face or react, so their saturation is unsure, and a real face may go on reacting.", "r²SCAN+rVV10": 0.0, "optB88-vdW": 50.0, "RPBE": 0.0}]}]}